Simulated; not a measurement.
{"material": "P-3m1 La₂O₃(01-11) on R-3 ZnSnF₆(01-12)", "family": "junctions of semiconductors and insulators", "design": {"substrate": "ZnSnF6", "film": "La2O3", "fit": 1}, "method": "One abrupt interface between two stoichiometric slabs in vacuum, at 0 K, with the film strained to the substrate. Indices are on the axes of each space group's standard setting. Each crystal was relaxed beforehand in r²SCAN+rVV10 in VASP. The learned potential PET-MAD ranked its faces and endings, and with D3 chose the arrangement, and but for magnetic metals and some other magnets set the film's thinning and inner displacements and each slab's far face, which DFT holds as they are. r²SCAN+rVV10 in our DFT code (PAW, 480 eV, dipole correction) relaxed up to 6 Å on each side of the interface, and the same atoms of each slab alone, for up to three pairs of endings. The values are those of the pair with the highest work of separation less the cost of its two cuts, which is the potential's less what the bare slabs gain in DFT. Band edges are those of the unstrained bulk crystals in HSE06, plus any spin–orbit shift from r²SCAN in VASP, lined up by the atoms' potentials in each slab's middle, and followed to the interface along any field there.", "check_against_measurements": {"summary": "The valence offsets were compared with published measurements on 103 pairs, whatever face was measured, and the conduction offsets on 40, many of them derived from measured gaps. They were 0.91 and 0.93 eV off (root mean square). Half of the valence offsets were within 0.38 eV, but 19 missed by over 1 eV, and the worst by 3.9 eV. Sorted afterwards, those with a face that is said to be made neutral by a partly filled plane, or with a warning of a field, did no better than predicting no change, and those with a gap of over 6 eV were about 1.2 eV off. The work and the dipole are unchecked. About a fifth of the library was added after this comparison: most of its magnets, ordered alloys and semimetals, every crystal of over 24 atoms, and those with Pr, Nd or a noble gas.", "properties": {"valence offset": {"bar": "missed, with a mean error in a change of 0.92 eV, against a bar of 0.35 and 1.76 for predicting no change", "least_change_taken_as_resolved": "0.95 eV"}, "conduction offset": {"bar": "missed, with a mean error in a change of 0.70 eV, against a bar of 0.35 and 1.42 for predicting no change", "least_change_taken_as_resolved": "0.95 eV"}}}, "known_limit": "Our DFT code often warns that a k-mesh, which is shifted off Γ, lacks the crystal's symmetry. For 107 bulk crystals with that warning, the HSE06 gaps were within 0.1 eV of VASP's. Its effect on the slabs is untested.", "warnings": ["Nothing tests how far the two crystals would react in time, or whether this interface could be grown. Other faces, endings or oxygen contents can give very different values."], "caution": "Some of these results are doubtful; see the notes after them.", "substrate": {"formula": "ZnSnF6", "space_group": "R-3", "lattice_lengths_A": [5.0, 5.0, 13.991], "face": "(01-12)", "cells_in_the_ending": 1, "outer_planes_before_relaxing": "F, F₂ at 1.3 Å, ZnSn at 1.8 Å, F₂ at 2.4 Å (the cut goes through a plane of F₂, and leaves it partly filled, with F)", "on_the_relaxed_bare_face": "each element's outermost atom lies at a depth of 0.0 Å for F, 1.7 Å for Sn and 2.0 Å for Zn", "hse06_gap_eV": 6.33, "r2scan_rvv10_gap_without_spin_orbit_coupling_eV": 4.55, "spin_orbit_coupling_included": true, "bare_ionisation_energy_eV": 11.96, "bare_electron_affinity_eV": 5.64}, "film": {"formula": "La2O3", "space_group": "P-3m1", "lattice_lengths_A": [3.924, 3.924, 6.077], "face": "(01-11)", "cells_in_the_ending": 1, "outer_planes_before_relaxing": "O, LaO at 0.8 Å, La at 1.2 Å, O at 1.9 Å", "on_the_relaxed_bare_face": "each element's outermost atom lies at a depth of 0.0 Å for O and 0.6 Å for La", "note": "The lattice lengths are the unstrained crystal's, and the bare levels the strained film's.", "hse06_gap_eV": 5.27, "r2scan_rvv10_gap_without_spin_orbit_coupling_eV": 4.18, "spin_orbit_coupling_included": true, "bare_ionisation_energy_eV": 5.99, "bare_electron_affinity_eV": 0.71}, "fit": "3 cells of La₂O₃(01-11) on 3 of ZnSnF₆(01-12), with [1-213] along [20-2-1], in 82.3 Å² and 225 atoms; the film is strained by +3.8% and −3.3% in the plane and +0.6% along its normal", "values": {"valence_offset_eV": 3.72, "conduction_offset_eV": 2.67, "work_of_separation_J_per_m2": 1.15, "shortest_distance_across_A": 1.91, "interface_dipole_eV": -2.26, "alignment": "staggered (type II), with the lower conduction edge in ZnSnF₆ and the higher valence edge in La₂O₃"}, "standard_errors": {}, "definitions": {"valence_offset_eV": "The film's valence edge less the substrate's.", "conduction_offset_eV": "The film's conduction edge less the substrate's.", "work_of_separation_J_per_m2": "The energy to part the interface into two relaxed slabs, with the film still strained.", "shortest_distance_across_A": "The shortest distance between an atom of the substrate and one of the film.", "interface_dipole_eV": "How far joining raises the film's levels against the substrate's, from where a common vacuum level puts them."}, "search": ["the learned potential PET-MAD, with D3's dispersion, relaxed 32 placings, and has a work of separation of 1.29 J/m² for this one", "ZnSnF₆ ends, before relaxing and in one cell of its face, in F, F₂ at 1.3 Å, ZnSn at 1.8 Å, F₂ at 2.4 Å (the cut goes through a plane of F₂, and leaves it partly filled, with F)", "La₂O₃ ends, before relaxing and in one cell of its face, in O, LaO at 0.8 Å, La at 1.2 Å, O at 1.9 Å"], "other_endings": [], "bonding": "shortest distance across 1.91 Å (O–Zn, the film's atom first); contacts within 1.17 times their covalent radii and 0.7 Å of both atoms' shortest: O–Zn 1.2 per nm² at 1.91 Å, O–Sn 1.2 per nm² at 1.94 Å, La–F 10.9 per nm² at 2.42–3.06 Å", "structure": {"cell_A": [[5.0, 5.485, 0.0], [-10.0, 5.485, 0.0], [0.0, 0.0, 51.84]], "symbols": "F F F Zn Sn F F F F F F Zn Sn F F F F F F Zn Sn F F F F F F Zn Sn F F F F F F Zn Sn F F F F F F Zn Sn F F F F F F Zn Sn F F F F F F Zn Sn F F F F F F Zn Sn F F F F F F Zn Sn F F F F F F Zn Sn F F F F F F Zn Sn F F F F F F Zn Sn F F F F F F Zn Sn F F F F F F Zn Sn F F F O La O La O O La O La O O La O La O O La O La O O La O La O O La O La O O La O La O O La O La O O La O La O O La O La O O La O La O O La O La O O La O La O O La O La O O La O La O O La O La O O La O La O O La O La O O La O La O O La O La O O La O La O", "substrate_atoms": 120, "positions_from_the_learned_potential_A": [[-6.79, 4.76, 6.53], [-3.51, 8.38, 7.78], [-4.15, 5.64, 7.84], [0.01, 7.29, 8.47], [-7.52, 4.57, 8.27], [-5.96, 3.46, 8.85], [-1.63, 6.27, 8.87], [-3.17, 9.86, 10.14], [-4.21, 7.1, 10.29], [-5.87, 5.19, 11.52], [-1.59, 7.91, 11.53], [-7.5, 4.13, 12.08], [-0.0, 6.87, 12.08], [-3.39, 5.86, 12.62], [-4.13, 8.57, 12.62], [-0.74, 6.65, 13.9], [-6.76, 3.89, 13.94], [-3.37, 7.46, 15.21], [-4.11, 10.17, 15.22], [-0.0, 6.41, 15.76], [-2.5, 9.15, 15.76], [-0.89, 8.14, 16.3], [-6.63, 5.36, 16.31], [-3.24, 8.93, 17.58], [-4.26, 6.17, 17.62], [-5.87, 4.26, 18.89], [-1.61, 6.97, 18.9], [-2.51, 8.67, 19.43], [0.01, 5.94, 19.45], [-8.48, 4.86, 20.06], [-4.12, 7.59, 20.01], [-0.59, 5.66, 21.32], [-1.98, 8.35, 21.46], [-3.46, 6.18, 22.82], [-4.3, 8.71, 22.59], [-5.2, 5.27, 22.89], [-2.6, 7.95, 23.3], [-0.74, 7.13, 23.5], [-6.44, 4.13, 23.82], [-8.77, 4.99, 24.34], [3.21, 4.76, 6.53], [1.49, 2.9, 7.78], [-9.15, 5.64, 7.84], [-4.99, 7.29, 8.47], [2.48, 4.57, 8.27], [-5.96, 8.94, 8.85], [-6.63, 6.27, 8.87], [1.83, 4.37, 10.14], [0.79, 1.62, 10.29], [4.13, 5.19, 11.52], [-6.59, 7.91, 11.53], [2.5, 4.13, 12.08], [-5.0, 6.87, 12.08], [-8.39, 5.86, 12.62], [0.87, 3.08, 12.62], [-5.74, 6.65, 13.9], [3.24, 3.89, 13.94], [1.63, 1.98, 15.21], [0.89, 4.69, 15.22], [-5.0, 6.41, 15.76], [2.5, 3.67, 15.76], [-5.89, 8.14, 16.3], [3.37, 5.36, 16.31], [1.76, 3.44, 17.58], [-9.26, 6.17, 17.62], [-5.87, 9.74, 18.89], [-6.61, 6.97, 18.9], [2.48, 3.2, 19.39], [-5.0, 5.95, 19.39], [1.63, 4.91, 19.99], [0.88, 2.12, 19.99], [-5.89, 5.78, 21.18], [-6.7, 8.46, 21.26], [-8.41, 6.57, 22.38], [0.92, 3.72, 22.52], [-4.82, 10.65, 22.8], [-7.46, 8.18, 23.02], [-6.08, 6.93, 23.81], [3.4, 4.4, 23.59], [1.69, 2.57, 24.8], [-1.79, 4.76, 6.53], [-3.51, 2.9, 7.78], [0.85, 5.64, 7.84], [0.01, 1.8, 8.47], [-2.52, 4.57, 8.27], [-0.96, 3.46, 8.85], [3.37, 6.27, 8.87], [-3.17, 4.37, 10.14], [0.79, 7.1, 10.29], [-0.87, 5.19, 11.52], [-1.59, 2.42, 11.53], [-2.5, 4.13, 12.08], [-0.0, 1.39, 12.08], [1.61, 5.86, 12.62], [-4.13, 3.08, 12.62], [-0.74, 1.16, 13.9], [-1.76, 3.89, 13.94], [-3.37, 1.98, 15.21], [-4.11, 4.69, 15.22], [-0.0, 0.93, 15.76], [-2.5, 3.67, 15.76], [-0.89, 2.65, 16.3], [-1.63, 5.36, 16.31], [-3.24, 3.44, 17.58], [0.74, 6.17, 17.62], [-0.87, 4.26, 18.89], [-1.61, 1.48, 18.9], [-2.5, 3.22, 19.41], [-0.0, 0.47, 19.4], [-3.44, 4.92, 20.0], [0.91, 7.63, 19.98], [4.22, 5.72, 21.26], [-1.67, 3.01, 21.37], [1.78, 6.59, 22.64], [-4.13, 3.74, 22.22], [0.28, 5.42, 23.28], [-2.58, 2.89, 23.08], [-1.28, 1.84, 24.22], [-1.52, 4.39, 23.86], [-3.8, 3.4, 24.63], [4.8, 5.29, 45.31], [2.58, 5.21, 44.7], [-6.68, 7.79, 44.24], [0.82, 1.67, 44.14], [-8.08, 5.21, 43.48], [2.43, 4.73, 42.43], [-6.49, 8.24, 41.76], [0.96, 1.93, 41.58], [-1.56, 1.13, 41.21], [-5.46, 10.16, 40.53], [-6.67, 7.79, 39.44], [1.09, 2.18, 38.74], [-1.45, 1.37, 38.5], [-5.65, 9.71, 38.25], [2.11, 4.09, 37.56], [0.87, 1.7, 36.45], [-1.37, 1.57, 35.75], [-5.57, 9.9, 35.51], [1.89, 3.61, 35.27], [-7.02, 7.14, 34.57], [-1.59, 1.09, 33.47], [-5.5, 10.1, 32.77], [1.97, 3.81, 32.53], [-7.23, 6.66, 32.28], [0.52, 1.05, 31.59], [-5.69, 9.64, 30.52], [2.04, 4.07, 29.76], [-7.07, 7.09, 29.41], [0.3, 0.65, 29.29], [3.08, 5.89, 28.63], [1.63, 3.77, 27.45], [-7.0, 7.33, 26.93], [-5.99, 4.58, 26.86], [2.88, 5.63, 26.3], [-5.95, 9.2, 26.16], [1.46, 7.11, 45.31], [-0.75, 7.04, 44.7], [-0.01, 4.13, 44.24], [-2.51, 3.5, 44.14], [-1.42, 1.55, 43.48], [-0.91, 6.56, 42.43], [0.18, 4.58, 41.76], [-2.37, 3.76, 41.58], [-4.9, 2.96, 41.21], [1.21, 6.5, 40.53], [0.0, 4.13, 39.44], [-2.24, 4.01, 38.74], [-4.78, 3.2, 38.5], [1.02, 6.05, 38.25], [-1.23, 5.92, 37.56], [-2.46, 3.52, 36.45], [-4.7, 3.4, 35.75], [1.09, 6.25, 35.51], [-1.44, 5.44, 35.27], [-0.35, 3.48, 34.57], [-4.92, 2.91, 33.47], [1.17, 6.45, 32.77], [-1.37, 5.64, 32.53], [-0.57, 3.0, 32.28], [-2.81, 2.87, 31.59], [0.95, 6.03, 30.5], [-1.22, 5.81, 29.63], [-0.5, 3.33, 29.74], [-2.93, 2.44, 29.26], [-0.2, 7.69, 28.45], [-1.46, 5.52, 27.18], [-0.35, 3.48, 26.36], [0.57, 0.97, 26.94], [-0.42, 7.44, 26.18], [0.7, 5.54, 25.22], [-1.87, 8.94, 45.31], [-4.09, 8.86, 44.7], [-3.34, 5.96, 44.24], [-5.85, 5.33, 44.14], [-4.75, 3.38, 43.48], [-4.24, 8.39, 42.43], [-3.16, 6.41, 41.76], [-5.71, 5.59, 41.58], [-8.23, 4.79, 41.21], [-2.13, 8.33, 40.53], [-3.33, 5.96, 39.44], [-5.58, 5.84, 38.74], [-8.11, 5.03, 38.5], [-2.31, 7.88, 38.25], [-4.56, 7.75, 37.56], [-5.79, 5.35, 36.45], [-8.04, 5.23, 35.75], [-2.24, 8.08, 35.51], [-4.77, 7.27, 35.27], [-3.69, 5.31, 34.57], [-8.25, 4.74, 33.47], [-2.16, 8.28, 32.77], [-4.7, 7.47, 32.53], [-3.9, 4.83, 32.28], [-6.15, 4.7, 31.59], [-2.27, 7.76, 30.49], [-4.54, 7.74, 29.8], [-3.75, 5.03, 29.48], [-6.21, 4.2, 29.27], [-3.49, 9.66, 28.77], [-4.56, 7.26, 27.5], [-3.73, 5.37, 26.66], [-2.54, 2.66, 26.9], [-3.76, 9.44, 26.48], [-2.8, 7.55, 25.21]], "relaxed_positions_A": [[-6.79, 4.76, 6.53], [-3.51, 8.38, 7.78], [-4.15, 5.64, 7.84], [0.01, 7.29, 8.47], [-7.52, 4.57, 8.27], [-5.96, 3.46, 8.85], [-1.63, 6.27, 8.87], [-3.17, 9.86, 10.14], [-4.21, 7.1, 10.29], [-5.87, 5.19, 11.52], [-1.59, 7.91, 11.53], [-7.5, 4.13, 12.08], [0.0, 6.87, 12.08], [-3.39, 5.86, 12.62], [-4.13, 8.57, 12.62], [-0.74, 6.65, 13.9], [-6.76, 3.89, 13.94], [-3.37, 7.46, 15.21], [-4.11, 10.17, 15.22], [0.0, 6.41, 15.76], [-2.5, 9.15, 15.76], [-0.89, 8.14, 16.3], [-6.63, 5.36, 16.31], [-3.24, 8.93, 17.58], [-4.26, 6.17, 17.62], [-5.87, 4.26, 18.89], [-1.61, 6.97, 18.9], [-2.5, 8.67, 19.46], [0.01, 5.94, 19.46], [-8.44, 4.89, 20.01], [-4.16, 7.63, 19.98], [-0.6, 5.72, 21.3], [-1.95, 8.29, 21.38], [-3.52, 6.23, 22.7], [-4.2, 8.87, 22.75], [-5.23, 5.26, 22.96], [-2.52, 7.89, 23.24], [-0.64, 7.25, 23.46], [-6.7, 4.25, 23.66], [-9.07, 5.44, 24.6], [3.21, 4.76, 6.53], [1.49, 2.9, 7.78], [-9.15, 5.64, 7.84], [-4.99, 7.29, 8.47], [2.48, 4.57, 8.27], [-5.96, 8.94, 8.85], [-6.63, 6.27, 8.87], [1.83, 4.37, 10.14], [0.79, 1.62, 10.29], [4.13, 5.19, 11.52], [-6.59, 7.91, 11.53], [2.5, 4.13, 12.08], [-5.0, 6.87, 12.08], [-8.39, 5.86, 12.62], [0.87, 3.08, 12.62], [-5.74, 6.65, 13.9], [3.24, 3.89, 13.94], [1.63, 1.98, 15.21], [0.89, 4.69, 15.22], [-5.0, 6.41, 15.76], [2.5, 3.67, 15.76], [-5.89, 8.14, 16.3], [3.37, 5.36, 16.31], [1.76, 3.44, 17.58], [-9.26, 6.17, 17.62], [-5.87, 9.74, 18.89], [-6.61, 6.97, 18.9], [2.5, 3.2, 19.42], [-5.0, 5.95, 19.41], [1.64, 4.93, 19.93], [0.87, 2.15, 19.94], [-5.88, 5.74, 21.18], [-6.68, 8.45, 21.27], [-8.39, 6.61, 22.34], [0.93, 3.79, 22.49], [-4.83, 10.76, 22.92], [-7.49, 8.22, 23.05], [-6.07, 6.98, 23.76], [3.36, 4.48, 23.49], [1.62, 2.64, 24.78], [-1.79, 4.76, 6.53], [-3.51, 2.9, 7.78], [0.85, 5.64, 7.84], [0.01, 1.8, 8.47], [-2.52, 4.57, 8.27], [-0.96, 3.46, 8.85], [3.37, 6.27, 8.87], [-3.17, 4.37, 10.14], [0.79, 7.1, 10.29], [-0.87, 5.19, 11.52], [-1.59, 2.42, 11.53], [-2.5, 4.13, 12.08], [0.0, 1.39, 12.08], [1.61, 5.86, 12.62], [-4.13, 3.08, 12.62], [-0.74, 1.16, 13.9], [-1.76, 3.89, 13.94], [-3.37, 1.98, 15.21], [-4.11, 4.69, 15.22], [0.0, 0.93, 15.76], [-2.5, 3.67, 15.76], [-0.89, 2.65, 16.3], [-1.63, 5.36, 16.31], [-3.24, 3.44, 17.58], [0.74, 6.17, 17.62], [-0.87, 4.26, 18.89], [-1.61, 1.48, 18.9], [-2.48, 3.22, 19.46], [-0.01, 0.46, 19.42], [-3.37, 4.97, 19.92], [0.9, 7.64, 19.93], [4.28, 5.74, 21.26], [-1.71, 3.04, 21.37], [1.75, 6.68, 22.61], [-4.19, 3.78, 22.1], [0.32, 5.45, 23.4], [-2.67, 3.01, 23.1], [-1.42, 2.0, 24.29], [-1.58, 4.54, 23.74], [-3.95, 3.71, 24.52], [4.77, 5.35, 45.34], [2.55, 5.27, 44.72], [-6.7, 7.85, 44.27], [0.79, 1.73, 44.17], [-8.11, 5.27, 43.51], [2.4, 4.79, 42.45], [-6.52, 8.3, 41.79], [0.93, 1.99, 41.61], [-1.59, 1.19, 41.24], [-5.49, 10.22, 40.56], [-6.69, 7.85, 39.47], [1.06, 2.24, 38.77], [-1.47, 1.43, 38.53], [-5.67, 9.77, 38.28], [2.08, 4.15, 37.58], [0.85, 1.76, 36.48], [-1.4, 1.63, 35.78], [-5.6, 9.96, 35.54], [1.87, 3.67, 35.3], [-7.05, 7.2, 34.6], [-1.61, 1.15, 33.5], [-5.52, 10.16, 32.8], [1.94, 3.87, 32.56], [-7.26, 6.72, 32.31], [0.49, 1.11, 31.62], [-5.75, 9.65, 30.51], [2.01, 4.08, 29.78], [-7.1, 7.02, 29.36], [0.26, 0.67, 29.3], [3.02, 5.93, 28.62], [1.71, 3.75, 27.45], [-7.01, 7.27, 26.88], [-6.12, 4.61, 26.83], [2.95, 5.6, 26.31], [-5.96, 9.13, 26.0], [1.44, 7.17, 45.34], [-0.78, 7.1, 44.72], [-0.04, 4.19, 44.27], [-2.54, 3.56, 44.17], [-1.44, 1.61, 43.51], [-0.93, 6.62, 42.45], [0.15, 4.64, 41.79], [-2.4, 3.82, 41.61], [-4.92, 3.02, 41.24], [1.18, 6.56, 40.56], [-0.03, 4.19, 39.47], [-2.27, 4.07, 38.77], [-4.81, 3.26, 38.53], [0.99, 6.11, 38.28], [-1.25, 5.98, 37.58], [-2.49, 3.58, 36.48], [-4.73, 3.46, 35.78], [1.07, 6.31, 35.54], [-1.47, 5.5, 35.3], [-0.38, 3.54, 34.6], [-4.95, 2.97, 33.5], [1.14, 6.51, 32.8], [-1.39, 5.7, 32.56], [-0.59, 3.06, 32.31], [-2.84, 2.93, 31.62], [0.9, 6.02, 30.51], [-1.27, 5.86, 29.69], [-0.54, 3.32, 29.58], [-3.01, 2.46, 29.3], [-0.29, 7.76, 28.53], [-1.43, 5.52, 27.26], [-0.35, 3.46, 26.55], [0.34, 1.15, 26.98], [-0.35, 7.45, 26.26], [0.74, 5.55, 25.26], [-1.9, 9.0, 45.34], [-4.12, 8.92, 44.72], [-3.37, 6.02, 44.27], [-5.87, 5.39, 44.17], [-4.78, 3.44, 43.51], [-4.27, 8.45, 42.45], [-3.18, 6.47, 41.79], [-5.73, 5.65, 41.61], [-8.26, 4.85, 41.24], [-2.15, 8.39, 40.56], [-3.36, 6.02, 39.47], [-5.6, 5.9, 38.77], [-8.14, 5.09, 38.53], [-2.34, 7.94, 38.28], [-4.59, 7.81, 37.58], [-5.82, 5.41, 36.48], [-8.06, 5.29, 35.78], [-2.27, 8.14, 35.54], [-4.8, 7.33, 35.3], [-3.71, 5.37, 34.6], [-8.28, 4.8, 33.5], [-2.19, 8.34, 32.8], [-4.73, 7.53, 32.56], [-3.93, 4.89, 32.31], [-6.17, 4.76, 31.62], [-2.38, 7.8, 30.49], [-4.61, 7.76, 29.78], [-3.79, 5.04, 29.34], [-6.34, 4.26, 29.29], [-3.59, 9.67, 28.66], [-4.62, 7.26, 27.45], [-3.72, 5.24, 26.82], [-2.87, 2.77, 26.86], [-3.76, 9.32, 26.39], [-2.71, 7.5, 25.14]], "largest_force_eV_per_A": 0.175}, "notes_on_the_results": {"warnings": ["ZnSnF₆'s bare levels, and so the dipole, are those of its partly filled plane, and may be far from a real surface's. So may the line-up, where the crystals hardly bond.", "The joined cell has rearranged, moving an atom of F in ZnSnF₆ by 3.1 Å, and another search could end elsewhere.", "The crystals have begun to react or mix, and the values include that. These atoms have lost at least half of their shortest bonds to their own crystal, and are bonded to the other: 1 F of ZnSnF₆ (from Sn to La) and 1 F of ZnSnF₆ (from Zn to La)."]}, "run_times": ["structure search with the learned potential PET-MAD and D3 (225 atoms): 786 s on 16 vCPUs (AMD EPYC).", "r²SCAN+rVV10 potentials and edges of a bulk crystal in our DFT code, 2 runs (5 to 8 atoms): 4 to 6 s each on 16 vCPUs (AMD EPYC).", "HSE06 band edges of a bulk crystal in our DFT code, 2 runs (5 to 8 atoms): 7 to 13 s each on 16 vCPUs (AMD EPYC).", "r²SCAN+rVV10 relaxation of a slab in our DFT code, 3 runs (105 to 225 atoms): 44 to 1,498 s each on 16 vCPUs (AMD EPYC, Intel Xeon).", "r²SCAN+rVV10 single point of a slab in our DFT code, 3 runs (105 to 225 atoms): 92 to 329 s each on 16 vCPUs (Intel Xeon)."]}